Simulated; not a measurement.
{"title": "Ordered monolayers of R–COOH (R = octadecyl) on bare Ru(0001)", "method": "Plane-wave PAW DFT in VASP 6.6.1, at 0 K with no vibrations. rev-vdW-DF2 relaxed the structures, and r²SCAN+rVV10, optB88-vdW and BEEF-vdW are single points on those. The three vdW-DFs use VASP's recommended PAW datasets at 500 eV, and r²SCAN+rVV10 harder ones at 600 eV. The single points have real-space projectors, a dipole correction and on a metal a finer mesh of k-points than the relaxations. Smearing is Gaussian, of 0.15 eV on a metal and otherwise 0.03, and energies are extrapolated to none. At each density, rigid molecules with extended chains were packed from random starts, the learned potential PET-MAD-S with D3 relaxed and varied the best of those, and DFT relaxed the lowest few. The free molecule is the lowest of up to four conformers, with its chain extended.", "known_errors": "This kind of calculation missed our marks against measured monolayers, each of which was compared at its measured density, or else at the one with the lowest energy per molecule. For 33 layers the change of work function was off by 0.5 to 0.6 eV (69 to 87%, by the functional), mostly too negative, which is about as poor as guessing one value. Only 8 of those were measured from a clean face, and there rev-vdW-DF2 was off by 0.4 eV (56%). The tilts of 22 were off by 23° (109%), mostly too large. The thicknesses of 13 were off by 18%, and the densities of 18 by 19%, both mostly too small. The energies are unchecked. A second, harder search of 55 random layers found a packing over 0.1 eV lower for 3 of them, by up to 0.3 eV (16%). It moved their changes of work function, which depend strongly on the packing, by about 0.14 eV (12%) on average, and by up to 1.6 eV. Finer k-points moved 16 layers' energies by at most 0.02 eV (0.3% on average). The layer is a perfect crystal with at most three molecules in its cell, on a flat face. So small a cell can space the heads unevenly, which overstates a layer's crowding. A real layer has disordered chains, domains and pinholes, and may rebuild the face, as thiolates do on Cu, Ag and Au by binding adatoms. The search started from the stated form of the head, with acidic protons free to move, so another form may be lower. No barrier to forming the layer, or to its falling apart, was calculated. The energies leave out the entropy that a gas loses on binding, and any solvent, so they don't by themselves say which density forms. ", "face": {"name": "bare Ru(0001)", "made": "The slab was cut from the bulk crystal, with 4 atomic layers. The lowest 2 are held at the bulk's places. It keeps the lattice constants of r²SCAN+rVV10, and was relaxed again in each layer's own cell."}, "molecule": {"formula": "C₁₉H₃₈O₂", "smiles": "OC(=O)CCCCCCCCCCCCCCCCCC", "R": "octadecyl"}, "equation": "R–COOH → RCOO* + ½ H₂", "notation": "* marks what is on the face, and a negative energy is downhill from the clean face and the gas. A tilt is from the face's normal, and the thickness runs from the clean face's highest atom to each molecule's highest, both other than H, and is averaged over the cell's molecules. The change of work function is that of the vacuum level over the face, against that under the slab.", "layers": [{"molecules_per_nm²": 5.29, "area_per_molecule_Å²": 18.9, "molecules_in_the_cell": 1, "k_points": "10×10", "energy_of_the_equation_per_molecule_eV": {"rev-vdW-DF2": -2.69, "r²SCAN+rVV10": -2.8, "optB88-vdW": -3.39, "BEEF-vdW": -2.25}, "energy_per_area_in_rev-vdW-DF2_eV_per_nm²": -14.2, "change_of_work_function_eV": {"rev-vdW-DF2": -1.82, "r²SCAN+rVV10": -1.82, "optB88-vdW": -1.76, "BEEF-vdW": -1.61}, "work_function_of_the_clean_slab_eV": {"rev-vdW-DF2": 5.36, "r²SCAN+rVV10": 5.16, "optB88-vdW": 5.32, "BEEF-vdW": 5.23}, "tilt_of_each_tail_degrees": [11], "thickness_Å": 25.1, "gauche_bonds_within_the_cell's_tails": 0, "each_molecule's_bonds_to_the_face_Å": ["O–Ru 2.09, O–Ru 2.11"], "packings_relaxed_with_the_potential": 57, "DFT's_other_packings_above_it_eV_per_molecule": [0.01, 0.14]}, {"molecules_per_nm²": 4.54, "area_per_molecule_Å²": 22.0, "molecules_in_the_cell": 2, "k_points": "5×9", "energy_of_the_equation_per_molecule_eV": {"rev-vdW-DF2": -2.78, "r²SCAN+rVV10": -2.94, "optB88-vdW": -3.49, "BEEF-vdW": -2.13}, "energy_per_area_in_rev-vdW-DF2_eV_per_nm²": -12.6, "change_of_work_function_eV": {"rev-vdW-DF2": -1.65, "r²SCAN+rVV10": -1.65, "optB88-vdW": -1.59, "BEEF-vdW": -1.45}, "work_function_of_the_clean_slab_eV": {"rev-vdW-DF2": 5.34, "r²SCAN+rVV10": 5.16, "optB88-vdW": 5.31, "BEEF-vdW": 5.23}, "tilt_of_each_tail_degrees": [38, 39], "thickness_Å": 20.9, "gauche_bonds_within_the_cell's_tails": 0, "each_molecule's_bonds_to_the_face_Å": ["O–Ru 2.10, O–Ru 2.13", "O–Ru 2.07, O–Ru 2.10"], "packings_relaxed_with_the_potential": 80, "DFT's_other_packings_above_it_eV_per_molecule": [0.03, 0.03]}, {"molecules_per_nm²": 3.97, "area_per_molecule_Å²": 25.2, "molecules_in_the_cell": 1, "k_points": "8×9", "energy_of_the_equation_per_molecule_eV": {"rev-vdW-DF2": -2.77, "r²SCAN+rVV10": -2.93, "optB88-vdW": -3.48, "BEEF-vdW": -2.22}, "energy_per_area_in_rev-vdW-DF2_eV_per_nm²": -11.0, "change_of_work_function_eV": {"rev-vdW-DF2": -1.71, "r²SCAN+rVV10": -1.73, "optB88-vdW": -1.65, "BEEF-vdW": -1.53}, "work_function_of_the_clean_slab_eV": {"rev-vdW-DF2": 5.37, "r²SCAN+rVV10": 5.17, "optB88-vdW": 5.32, "BEEF-vdW": 5.23}, "tilt_of_each_tail_degrees": [47], "thickness_Å": 18.8, "gauche_bonds_within_the_cell's_tails": 0, "each_molecule's_bonds_to_the_face_Å": ["O–Ru 2.09, O–Ru 2.11"], "packings_relaxed_with_the_potential": 77, "DFT's_other_packings_above_it_eV_per_molecule": [0.02, 0.03]}], "between_the_densities": {"molecules_per_nm²_with_the_lowest_energy_per_molecule": {"rev-vdW-DF2": 4.54, "r²SCAN+rVV10": 4.54, "optB88-vdW": 4.54, "BEEF-vdW": 5.29}, "one_density_is_within_0.05_eV_of_the_lowest_in_every_method": true, "energy_of_each_added_molecule_eV": {"from 3.97 to 4.54 per nm²": {"rev-vdW-DF2": -2.8, "r²SCAN+rVV10": -3.0, "optB88-vdW": -3.6, "BEEF-vdW": -1.5}, "from 4.54 to 5.29 per nm²": {"rev-vdW-DF2": -2.1, "r²SCAN+rVV10": -1.9, "optB88-vdW": -2.8, "BEEF-vdW": -3.0}}, "note": "An added molecule's energy is a small difference between two layers, which magnifies their errors several times."}, "structure_of_one_layer": {"molecules_per_nm²": 4.54, "cell_Å": [[-9.44, 2.336, 0.0], [0.0, -4.671, 0.0], [0.0, 0.0, 54.0]], "atoms_Å": ["Ru -6.74 -0.78 1.00 held", "Ru -5.39 -1.56 3.13 held", "Ru -6.74 -0.78 5.28", "Ru -5.38 -1.55 7.39", "Ru -8.09 1.56 1.00 held", "Ru -6.74 0.78 3.13 held", "Ru -8.08 1.56 5.27", "Ru -6.72 0.77 7.30", "Ru -4.05 -0.78 1.00 held", "Ru -2.70 -1.56 3.13 held", "Ru -4.04 -0.78 5.27", "Ru -2.74 -1.55 7.30", "Ru -5.39 -3.11 1.00 held", "Ru -4.05 0.78 3.13 held", "Ru -5.39 -3.12 5.27", "Ru -4.04 0.79 7.31", "Ru -1.35 -0.78 1.00 held", "Ru 0.00 -1.56 3.13 held", "Ru -1.34 -0.78 5.27", "Ru -0.01 -1.57 7.33", "Ru -2.70 -3.11 1.00 held", "Ru -1.35 -3.89 3.13 held", "Ru -2.70 -3.12 5.27", "Ru -1.37 -3.88 7.35", "Ru 0.00 -3.11 1.00 held", "Ru -8.09 -1.56 3.13 held", "Ru 0.00 -3.12 5.28", "Ru -8.06 -1.57 7.36", "O -7.86 -1.59 9.44", "C -6.75 -1.51 10.07", "O -5.60 -1.52 9.52", "C -6.82 -1.30 11.57", "C -7.96 -2.03 12.28", "C -8.28 -1.44 13.67", "C -9.39 -2.20 14.41", "C -9.88 -1.51 15.68", "C -10.92 -2.32 16.46", "C -11.50 -1.59 17.67", "C -12.49 -2.43 18.48", "C -13.11 -1.68 19.66", "C -14.08 -2.53 20.49", "C -14.70 -1.76 21.66", "C -15.66 -2.60 22.51", "C -16.28 -1.82 23.67", "C -17.24 -2.65 24.53", "C -17.85 -1.85 25.68", "C -18.81 -2.66 26.55", "C -19.40 -1.85 27.71", "C -20.36 -2.66 28.58", "H -6.94 -0.20 11.70", "H -5.83 -1.55 12.00", "H -7.71 -3.10 12.38", "H -8.86 -1.99 11.64", "H -8.57 -0.38 13.55", "H -7.37 -1.43 14.29", "H -10.25 -2.34 13.72", "H -9.03 -3.22 14.66", "H -10.32 -0.52 15.41", "H -9.02 -1.28 16.34", "H -10.45 -3.27 16.80", "H -11.74 -2.61 15.78", "H -10.67 -1.27 18.34", "H -12.00 -0.66 17.34", "H -13.30 -2.79 17.81", "H -11.98 -3.34 18.85", "H -12.30 -1.31 20.32", "H -13.63 -0.78 19.29", "H -13.55 -3.42 20.88", "H -14.88 -2.91 19.84", "H -13.89 -1.37 22.31", "H -15.24 -0.88 21.28", "H -15.12 -3.49 22.91", "H -16.46 -3.00 21.86", "H -15.47 -1.42 24.31", "H -16.81 -0.94 23.27", "H -16.71 -3.53 24.93", "H -18.05 -3.05 23.89", "H -17.03 -1.46 26.32", "H -18.37 -0.96 25.28", "H -19.64 -3.04 25.92", "H -18.30 -3.55 26.95", "H -18.57 -1.45 28.33", "H -19.93 -0.97 27.31", "H -20.78 -2.05 29.40", "H -19.84 -3.53 29.04", "H -21.20 -3.05 27.99", "O -0.21 -1.67 9.39", "C -0.97 -2.52 9.97", "O -1.43 -3.58 9.42", "C -1.42 -2.17 11.36", "C -2.62 -2.96 11.87", "C -3.15 -2.35 13.16", "C -4.21 -3.19 13.86", "C -4.78 -2.49 15.09", "C -5.79 -3.32 15.87", "C -6.36 -2.58 17.08", "C -7.35 -3.41 17.89", "C -7.95 -2.65 19.07", "C -8.92 -3.49 19.90", "C -9.53 -2.72 21.07", "C -10.49 -3.56 21.91", "C -11.12 -2.79 23.06", "C -12.07 -3.63 23.91", "C -12.69 -2.85 25.07", "C -13.64 -3.68 25.93", "C -14.24 -2.90 27.10", "C -15.22 -3.73 27.93", "H -1.65 -1.09 11.33", "H -0.56 -2.27 12.05", "H -2.33 -4.01 12.04", "H -3.41 -2.98 11.10", "H -3.56 -1.35 12.94", "H -2.31 -2.18 13.87", "H -5.03 -3.44 13.16", "H -3.77 -4.16 14.17", "H -5.25 -1.53 14.78", "H -3.95 -2.21 15.77", "H -5.31 -4.26 16.21", "H -6.62 -3.63 15.20", "H -5.53 -2.26 17.73", "H -6.86 -1.65 16.73", "H -8.17 -3.76 17.22", "H -6.85 -4.33 18.25", "H -7.13 -2.29 19.72", "H -8.47 -1.74 18.70", "H -8.39 -4.38 20.29", "H -9.72 -3.87 19.24", "H -8.73 -2.33 21.71", "H -10.07 -1.83 20.68", "H -9.94 -4.44 22.31", "H -11.29 -3.97 21.26", "H -10.31 -2.38 23.71", "H -11.65 -1.91 22.67", "H -11.53 -4.51 24.31", "H -12.87 -4.03 23.27", "H -11.88 -2.45 25.71", "H -13.23 -1.97 24.67", "H -14.46 -4.07 25.29", "H -13.11 -4.57 26.31", "H -13.42 -2.53 27.75", "H -14.75 -2.00 26.71", "H -15.66 -3.14 28.75", "H -14.72 -4.60 28.38", "H -16.05 -4.11 27.31"]}, "run_times": ["rev-vdW-DF2 relaxation of a molecule in VASP, with the learned potential PET-MAD-S choosing the steps, 2 runs (59 atoms): 527 to 528 s each on 32 vCPUs (AMD EPYC).", "single points of a molecule in VASP, in rev-vdW-DF2, optB88-vdW, BEEF-vdW (59 atoms): 360 s on 32 vCPUs (Intel Xeon).", "single points of a molecule in VASP, in r²SCAN+rVV10 (59 atoms): 431 s on 32 vCPUs (AMD EPYC).", "rev-vdW-DF2 relaxation of a molecule in VASP, with the learned potential PET-MAD-S choosing the steps (2 atoms): 160 s on 8 vCPUs (AMD EPYC).", "single points of a molecule in VASP, in rev-vdW-DF2, optB88-vdW, BEEF-vdW (2 atoms): 206 s on 8 vCPUs (AMD EPYC).", "single points of a molecule in VASP, in r²SCAN+rVV10 (2 atoms): 183 s on 8 vCPUs (AMD EPYC).", "search over packings with the learned potential PET-MAD-S and D3, 2 runs (70 to 74 atoms): 461 to 503 s each on 16 vCPUs (AMD EPYC).", "rev-vdW-DF2 relaxation in VASP, with the learned potential PET-MAD-S choosing the steps, 11 runs (70 to 144 atoms): 3,036 to 36,321 s each on 32 vCPUs (AMD EPYC, Intel Xeon).", "rev-vdW-DF2 relaxation in VASP, with the learned potential PET-MAD-S choosing the steps, 8 runs (12 to 28 atoms): 810 to 7,475 s each on 16 vCPUs (AMD EPYC, Intel Xeon).", "single points in VASP, in rev-vdW-DF2, optB88-vdW, BEEF-vdW, 4 runs (70 to 144 atoms): 3,060 to 8,809 s each on 32 vCPUs (AMD EPYC, Intel Xeon).", "single points in VASP, in r²SCAN+rVV10, 6 runs (12 to 144 atoms): 2,214 to 12,888 s each on 32 vCPUs (AMD EPYC).", "single points in VASP, in rev-vdW-DF2, with spin, 3 runs (70 to 144 atoms): 1,290 to 8,629 s each on 32 vCPUs (AMD EPYC, Intel Xeon).", "single points in VASP, in rev-vdW-DF2, optB88-vdW, BEEF-vdW, 4 runs (12 to 28 atoms): 2,287 to 6,641 s each on 16 vCPUs (AMD EPYC, Intel Xeon).", "search over packings with the learned potential PET-MAD-S and D3 (144 atoms): 1,158 s on 32 vCPUs (AMD EPYC)."]}